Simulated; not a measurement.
{"property": "how strain changes a point defect's energies", "host": "silicon", "formula": "Si", "defect": "B on a site of Si paired with an interstitial Si", "symbol": "B_Si–Si_i", "method": "Plane-wave PAW DFT, in a supercell of 256 sites with one k-point away from Γ, Gaussian smearing of 0.01 eV and no symmetry, at 0 K and without vibrations, dispersion or spin–orbit coupling. Each charge starts from its own lowest site, structure and spin, which a search of many sites, rebonded shapes and random moves had found in r²SCAN and HSE06, without strain and with an older build. HSE06 relaxed the atoms to 0.005 eV/Å without strain, and to 0.01 at each strain of the series. DD-r²SCAN and r²SCAN each moved the atoms again, without strain. Each method has its own lattice and elastic constants, and its cutoff's middle is 390 eV in HSE06, 450 eV in DD-r²SCAN and 450 eV in r²SCAN. DD-r²SCAN is a dielectric-dependent global hybrid on r²SCAN, whose 8.5% of exact exchange is the inverse of r²SCAN's optical permittivity. G₀W₀ gives only the slope of the host's gap, on r²SCAN's orbitals and lattice and among 6×6×6 k-points, and warned that its gap or screening isn't converged. Each relaxed cell was searched for lower electronic states. A strained one starts from the unstrained structure and magnetic order, so another form may come lower under strain. Dipoles come from the stress less the perfect supercell's, averaged over the defect's own symmetry. Charged formation energies have Kumagai and Oba's correction, with r²SCAN's static permittivity and its slope in the strain. Their dipoles take the band edge's own slope, in place of the program's estimated offset.", "known_error": "Against measurements, and as a share of their mean size, HSE06 missed the volumes of 12 dopants in Si, Ge, GaAs and diamond by 20% on average, the pressure shifts of 16 levels in Si, Ge, GaAs and InP by 19%, and the traceless dipoles of 6 defects in Si and diamond by 26%, with every clear sign right. Most of those levels' shifts are largely the band's own. No other host was checked, and so no oxide or nitride.", "definitions": "Strain and stress are positive in tension. The conventional cell's a lies along x and its b in the plane of x and y, and tensors are listed as xx, yy, zz, yz, xz and xy. The elastic dipole is minus the formation energy's slope in the strain, with the atoms' chemical potentials fixed. The relaxation volume is that energy's slope in the pressure, where 1 Å³ is 6.24 meV/GPa. It's the crystal's change of volume at a fixed number of sites. An atom's listed neighbours are only its nearest, and may leave out bonds that are over about a tenth longer. A charged defect's values depend on where its electrons go, and have the Fermi level tied to the valence band's top unless they name the conduction band. Where a strain splits either edge, dipoles and slopes take its mean, while the series takes the highest valence state and the lowest conduction one. Under biaxial strain the crystal is a film on the named plane with a free face, and under uniaxial stress a bar along the named direction with free sides, both by linear elasticity. Slopes are for the printed orientation under each equivalent plane or direction. The series takes at each sign the one that lowers the energy most, as if the defect could turn. Each charge is oriented and turned by itself, so the difference of two charges' printed slopes needn't be a level's.", "notes": [], "host_crystal": {"space_group": "Fd-3m", "a_b_c_Å": {"HSE06": [5.439, 5.439, 5.439], "DD-r²SCAN": [5.438, 5.438, 5.438], "r²SCAN": [5.444, 5.444, 5.444]}, "volume_per_atom_Å3": {"HSE06": 20.11, "DD-r²SCAN": 20.1, "r²SCAN": 20.17}, "bulk_modulus_GPa": {"HSE06": 98, "DD-r²SCAN": 99, "r²SCAN": 97}, "elastic_constants_in_HSE06_GPa": {"C11": 169, "C12": 63, "C44": 81}, "band_gap_eV": {"HSE06": 1.14, "DD-r²SCAN": 1.13, "r²SCAN": 0.77}, "gap_under_pressure_meV_per_GPa": {"HSE06": -17.8, "DD-r²SCAN": -17.0, "r²SCAN": -17.7, "G₀W₀": -15.4}, "dipole_to_add_per_unit_charge_for_the_conduction_band_in_HSE06_eV": [-1.7, -1.7, -1.7, 0.0, 0.0, 0.0]}, "states": [{"charge": 1, "net_spin_μB": 0, "structure_in_HSE06": {"point_group_within_0.04_Å": "3m", "in_words": "One B has 2 Si at 2.01 to 2.09 Å and 3 Si at 2.25 Å, and lies on a site of Si, which in the perfect crystal has 4 neighbours at a mean 2.35 Å. One Si lies between the sites, with 1 B at 2.01 Å.", "nearest_atoms_Å": ["Si 0.58 -0.58 -0.58", "B -0.58 0.58 0.58", "Si -1.79 1.79 1.79", "Si -1.92 -0.69 -0.69", "Si 0.69 1.92 -0.69", "Si 0.69 -0.69 1.92"]}, "Bader_charges_and_volumes_in_HSE06": "B -1.59 e and 17.0 Å³; Si +0.62 e and 13.3 Å³", "elastic_dipole_eV": {"HSE06": [-2.0, -2.0, -2.0, -0.9, 0.9, 0.9], "DD-r²SCAN": [-2.1, -2.1, -2.1, -0.9, 0.9, 0.9], "r²SCAN": [-2.2, -2.2, -2.2, -0.8, 0.8, 0.8]}, "relaxation_volume_Å3": {"HSE06": -3.2, "DD-r²SCAN": -3.4, "r²SCAN": -3.6}, "relaxation_volume_with_the_Fermi_level_at_the_conduction_band_Å3": {"HSE06": -6.1, "DD-r²SCAN": -6.1, "r²SCAN": -6.4}, "slopes_of_the_formation_energy": {"meV_per_%_of_biaxial_strain": {"(0 0 1), (0 1 0), (1 0 0)": {"HSE06": 25, "DD-r²SCAN": 27, "r²SCAN": 27}}, "meV_per_%_of_strain_under_uniaxial_stress": {"[1 1 0], [1 0 1], [0 1 -1]": {"HSE06": 2, "DD-r²SCAN": 3, "r²SCAN": 4}, "[1 -1 0], [1 0 -1], [0 1 1]": {"HSE06": 21, "DD-r²SCAN": 22, "r²SCAN": 22}}}}, {"charge": -1, "net_spin_μB": 0, "structure_in_HSE06": {"point_group_within_0.04_Å": "m", "in_words": "One B has 4 Si at 1.93 to 2.07 Å, and lies 0.68 Å from a site of Si, which in the perfect crystal has 4 neighbours at a mean 2.35 Å. One Si lies between the sites, with 1 B at 1.93 Å and 1 Si at 2.31 Å. The host's other largest moves are Si by 0.50 Å.", "nearest_atoms_Å": ["Si 0.05 -0.68 -0.68", "B -0.05 0.68 0.68", "Si -1.59 1.58 1.58", "Si 0.94 1.71 -0.81", "Si 0.94 -0.81 1.71", "Si -2.03 -1.38 -1.39"]}, "Bader_charges_and_volumes_in_HSE06": "B -2.17 e and 19.3 Å³; Si +0.62 e and 15.4 Å³", "elastic_dipole_eV": {"HSE06": [-1.4, 1.7, 1.7, 8.6, 6.6, 6.6], "DD-r²SCAN": [-1.4, 1.7, 1.7, 8.8, 6.5, 6.5], "r²SCAN": [-1.6, 1.4, 1.4, 8.6, 6.3, 6.3]}, "relaxation_volume_Å3": {"HSE06": 1.1, "DD-r²SCAN": 1.0, "r²SCAN": 0.7}, "relaxation_volume_with_the_Fermi_level_at_the_conduction_band_Å3": {"HSE06": 3.9, "DD-r²SCAN": 3.8, "r²SCAN": 3.5}, "slopes_of_the_formation_energy": {"meV_per_%_of_biaxial_strain": {"(0 0 1), (0 1 0)": {"HSE06": 9, "DD-r²SCAN": 9, "r²SCAN": 12}, "(1 0 0)": {"HSE06": -43, "DD-r²SCAN": -44, "r²SCAN": -41}}, "meV_per_%_of_strain_under_uniaxial_stress": {"[1 1 0], [1 0 1]": {"HSE06": -66, "DD-r²SCAN": -65, "r²SCAN": -62}, "[1 -1 0], [1 0 -1]": {"HSE06": 74, "DD-r²SCAN": 74, "r²SCAN": 73}, "[0 1 1]": {"HSE06": -111, "DD-r²SCAN": -114, "r²SCAN": -111}, "[0 1 -1]": {"HSE06": 71, "DD-r²SCAN": 73, "r²SCAN": 72}}}}], "levels": [{"transition": "(+1/-1)", "above_the_valence_band_eV": {"HSE06": 0.88, "DD-r²SCAN": 0.84, "r²SCAN": 0.63}, "growth_of_its_distance_from_the_valence_band_meV_per_GPa": {"HSE06": 13, "DD-r²SCAN": 14, "r²SCAN": 13}, "growth_of_its_distance_from_the_conduction_band_meV_per_GPa": {"HSE06": -31, "DD-r²SCAN": -31, "r²SCAN": -31}}], "agreement_of_the_methods": "Each of the defect's volumes and slopes has 3 methods. Of the 14 that aren't close to zero, they agree on every sign, and their range is a median 6% of the largest size. They agree on the order of the charges' volumes.", "series_in_HSE06": {"hydrostatic_pressure": {"volume_change_%": [-1.5, 0.0, 1.5], "pressure_GPa": [1.52, 0.0, -1.42], "band_gap_eV": [1.109, 1.136, 1.162], "charge_+1": {"change_in_formation_energy_meV": [-31, 0, 28], "the_same_at_the_conduction_band_meV": [-58, 0, 54], "mean_distance_from_B_to_its_5_nearest_Si_Å": [2.154, 2.168, 2.182], "mean_distance_from_Si_to_its_1_nearest_B_Å": [2.011, 2.012, 2.012]}, "charge_-1": {"change_in_formation_energy_meV": [8, 0, -11], "mean_distance_from_B_to_its_4_nearest_Si_Å": [2.009, 2.018, 2.026], "mean_distance_from_Si_to_its_1_nearest_B_Å": [1.929, 1.93, 1.932]}, "(+1/-1)_above_the_valence_band_eV": [0.899, 0.88, 0.86]}, "biaxial_strain_on_(0 0 1)_unless_another_is_named": {"strain_%": [-2.0, -1.0, 0.0, 1.0, 2.0], "stress_GPa": [-3.92, -1.9, 0.0, 1.8, 3.49], "volume_change_per_unit_strain": 1.26, "band_gap_eV": [0.89, 1.015, 1.136, 0.965, 0.799], "rise_of_the_valence_top_beyond_its_mean_slope_meV": [97, 46, 0, 86, 169], "what_spin–orbit_coupling_would_add_to_that_rise_meV": [0, 0, 0, -14, -16], "charge_+1": {"change_in_formation_energy_meV": [32, 17, 0, 107, 205], "the_same_at_the_conduction_band_meV": [-215, -104, 0, -64, -132], "mean_distance_from_B_to_its_5_nearest_Si_Å": [2.144, 2.156, 2.168, 2.18, 2.192], "mean_distance_from_Si_to_its_1_nearest_B_Å": [2.01, 2.012, 2.012, 2.013, 2.013]}, "charge_-1": {"plane": ["(0 0 1)", "(0 0 1)", null, "(1 0 0)", "(1 0 0)"], "change_in_formation_energy_meV": [-165, -68, 0, -133, -270], "mean_distance_from_B_to_its_4_nearest_Si_Å": [2.009, 2.012, 2.018, 2.025, 2.032], "mean_distance_from_Si_to_its_1_nearest_B_Å": [1.927, 1.929, 1.93, 1.934, 1.938]}, "(+1/-1)_above_the_valence_band_eV": [0.782, 0.837, 0.88, 0.76, 0.643]}, "uniaxial_stress_along_[1 1 0]_unless_another_is_named": {"strain_%": [-1.0, 0.0, 1.0], "stress_GPa": [-1.76, 0.0, 1.7], "volume_change_per_unit_strain": 0.59, "band_gap_eV": [1.027, 1.136, 1.048], "rise_of_the_valence_top_beyond_its_mean_slope_meV": [74, 0, 40], "what_spin–orbit_coupling_would_add_to_that_rise_meV": [-13, 0, -5], "charge_+1": {"direction": ["[1 -1 0]", null, "[1 1 0]"], "change_in_formation_energy_meV": [50, 0, 39], "the_same_at_the_conduction_band_meV": [-59, 0, -49], "mean_distance_from_B_to_its_5_nearest_Si_Å": [2.162, 2.168, 2.173], "mean_distance_from_Si_to_its_1_nearest_B_Å": [2.011, 2.012, 2.011]}, "charge_-1": {"direction": ["[1 -1 0]", null, "[0 1 1]"], "change_in_formation_energy_meV": [-153, 0, -153], "mean_distance_from_B_to_its_4_nearest_Si_Å": [2.012, 2.018, 2.019], "mean_distance_from_Si_to_its_1_nearest_B_Å": [1.929, 1.93, 1.933]}, "(+1/-1)_above_the_valence_band_eV": [0.779, 0.88, 0.784]}}, "run_times": ["HSE06 relaxation and search for lower states of the perfect supercell, in the DFT code (256 atoms): 30 s on one H200.", "HSE06 relaxation and search for lower states, in the DFT code, 2 runs (257 atoms): 36 to 38 s each on one H200.", "HSE06 relaxations and searches for lower states under strain of the perfect supercell, in the DFT code, 2 runs (256 atoms): 59 to 105 s each on one H100.", "HSE06 relaxations and searches for lower states under strain of the perfect supercell, in the DFT code, 4 runs (256 atoms): 61 to 110 s each on one H200.", "HSE06 relaxations and searches for lower states under strain, in the DFT code, 2 runs (257 atoms): 215 to 240 s each on one H200.", "DD-r²SCAN relaxation and search for lower states of the perfect supercell, in the DFT code (256 atoms): 47 s on one H200.", "DD-r²SCAN relaxation and search for lower states, in the DFT code, 2 runs (257 atoms): 44 to 56 s each on one H200.", "r²SCAN relaxation and search for lower states of the perfect supercell, in the DFT code (256 atoms): 158 s on 16 vCPUs (AMD EPYC).", "r²SCAN relaxation and search for lower states, in the DFT code, 2 runs (257 atoms): 256 to 340 s each on 16 vCPUs (Intel Xeon)."]}